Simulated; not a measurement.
{"formula": "Ra2H3Cl", "space_group": "P-3m1", "property": "band gap", "method": {"name": "HSE06, without phonons or spin–orbit coupling, but for the values that name the coupling", "program": "dft", "known_error": "In our tests on 150 semiconductors to which it gave 1 to 4 eV, HSE06 missed the measured gap by 0.3 eV on average, and was up to about 1 eV too narrow in ionic ones."}, "notes": ["The change that spin–orbit coupling makes to the gap is from HSE06 made self-consistent with it.", "The remaining notes are on the crystal's structure and ground state.", "Nearly all the compounds of Ra from which the hull is built are copies of like elements' compounds, so a missing competing phase is likelier than usual."], "structure": {"cell": {"a": 4.587, "c": 7.505}, "sites": [["Ra", "2d", "1/3", "2/3", 0.2079], ["H", "1a", 0, 0, 0], ["H", "2d", "1/3", "2/3", 0.841], ["Cl", "1b", 0, 0, 0.5]], "relaxed_in": "r²SCAN", "starting_structure": "a guess, made by putting other elements into another crystal's structure, with its cell estimated from like compounds, by learned potentials and a fit to DFT's volumes"}, "values": {"band_gap_eV": 3.34, "gap_type": "indirect", "valence_top_at": "A", "conduction_bottom_at": "L", "least_direct_gap_eV": 3.58, "least_direct_gap_at": "A", "band_gap_with_spin_orbit_eV": 3.35, "least_direct_gap_with_spin_orbit_eV": 3.57}, "ground_state": {"method": "r²SCAN", "program": "dft", "energy_above_hull_meV_per_atom": 6, "band_gap_eV": 2.87, "band_gap_with_spin_orbit_eV": 2.88, "magnetic_order": "none"}, "run_times": {"this_property": ["HSE06 single point with band energies, 2 runs (6 atoms): 7 s (36 k-points, bands at 2 k-points) and 19 s (75 k-points, bands at 3 k-points) on 16 vCPUs.", "HSE06+SOC single point with band energies (6 atoms, 36 k-points, bands at 2 k-points): 6.6 min on 16 vCPUs (Intel Xeon).", "Together these used 1.9 vCPU-hours."]}}